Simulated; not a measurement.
{"property": "binding of a point defect to a dislocation", "host": "W", "host_structure": "bcc", "dislocation": "⟨100⟩ edge dislocation", "burgers_vector": "⟨100⟩, 3.15 Å long", "line": "⟨011⟩", "glide_plane": "{011}", "defect": "Os in place of W", "series": ["Substitutes for W, and its vacancy, at the ⟨100⟩ edge dislocation in W, by defect", "Os in place of W at the dislocations of W, by dislocation", "Substitutional Os at the ⟨100⟩ edge dislocation in bcc elements, by host"], "definition": "The defect's energy in the perfect crystal less that at its best place found at the core, each over the same cell without it, so that a positive value means attraction. The defect is defined by the atoms added and removed, and may take any shape.", "cell": "A periodic cell of 588 atoms, 8.9 Å long along the line, has two straight dislocations of opposite sign. Each lies 20 Å from the nearest other, and the cell was strained to cancel its mean normal stresses across the line, which leaves shear stresses of up to 0.7 GPa. One dislocation takes the defect.", "method": "Plane-wave PAW DFT in our DFT code, at 0 K, with no vibrations or spin–orbit coupling. Every run has a cutoff of 330 eV (the middle of its fade, and below the program's default for many elements), with our DFT code's larger frozen core for W, and Gaussian smearing of 0.25 eV. PBEsol relaxed the structures, at its own lattice. The values in r²SCAN and RPBE are single points on those, scaled to each one's own volume. Each supercell's energy follows our DFT code's search for lower electronic states, magnetic ones included. The reference is a perfect supercell of 252 atoms with the same length along the line. Forces are under 0.02 eV/Å, with the atoms over 11 Å across the line from the defect held, on a 1×1×2 k-mesh that is shifted by a quarter step. Half-shifted meshes of 2×2×7 and 3×3×7 in the two cells, run from the same moments with no new search, change PBEsol's binding by -0.04 eV, which is added to each method's value. They also decide between places within 0.08 eV.", "search": "At the core the learned potential PET-MAD made 47 relaxations, from unlike sites and from random leaps. DFT relaxed 4 structures: the lowest of those and some sites picked for their strain or bonding. The perfect crystal was searched likewise, with 1 in DFT.", "known_errors": "This kind of calculation narrowly missed its check against measurements. r²SCAN gave 9 of 13 bindings within a factor of 1.5 (median error 18%), while H in Al, N in Fe, O in Ta and Ag in Al were 36 to 70% too weak. Differences between like cases had 13 of 16 signs right, but a median error of 53%, where 50% was allowed. That covers only the hosts Al, Fe, Ni, Cu, Ag, Ta and W. In a test with embedded-atom potentials, this cell bound a vacancy 3% more strongly in W and 0% more strongly in Fe than a cell over twice as wide. In 5 DFT repeats, a line at least half as long again changed the binding by 0.015 eV (3%) on average. In 11 random cases, a search twice as wide and from another seed changed none by over 0.03 eV (3%). On nine bindings in Al, Cu, Mo and W, eight of them in smaller cells, r²SCAN in VASP differed by 0.012 eV (2%) on average, and by at most 0.035 eV (9%). On 27 in Al, Nb and Ta it differed by 0.029 eV (4%) on average, and most for Fe, whose moments differed too: by 0.12 eV (14%) in Ta, and by 0.23 eV in Nb, where our DFT code found no binding. In 58 tests of r²SCAN, PBEsol and RPBE on small cells, these settings gave forces within 0.5% of those at 600 eV with the default cores.", "binding_energy_eV": {"PBEsol": 1.49, "r²SCAN": 1.59, "RPBE": 1.48}, "agreement": "All find attraction. They span 0.11 eV, or 7% of their mean size.", "by_place": {"about": "PBEsol's binding at each unlike place that it relaxed, on the relaxations' mesh, plus the finer meshes' change of the best place's binding. So the other rows can be 0.1 eV off.", "columns": ["x from the core's middle (Å)", "y", "the clean site's volume (% over the crystal's)", "nearest atoms", "binding (eV)"], "rows": [[0.8, -1.5, -5.7, "11 W at 2.54–3.06 Å", 1.49], [-0.7, -1.3, 0.9, "11 W at 2.58–3.14 Å", 1.29], [1.5, 1.1, 24.5, "8 W at 2.50–3.05 Å", 0.53], [16.0, -0.6, -0.1, "14 W at 2.73–3.15 Å", 0.01, "between the dislocations"]]}, "structures_in_PBEsol": {"about": "Of the main states. Atoms are given in Å from the guest, with z along the line, and at the core y normal to {011}. The crystal's nearest neighbours are 2.73 Å apart. A Löwdin charge depends on its basis, and suits only a comparison of the two places.", "clean_core": {"atoms_unlike_the_crystal's_by_common_neighbour_analysis_in_4.46_ang_of_line": {"other": 10}}, "at_the_core": {"ang_from_the_core's_middle": 1.7, "side": "the extra half-plane's (compressed)", "clean_site's_Voronoi_volume_percent_over_the_crystal's": -5.7, "nearest_atoms": "11 W at 2.54–3.06 Å", "ang_off_its_site": 0.07, "host_atoms_that_moved_over_0.3_bonds": 0, "Lowdin_charge_e": 0.22, "moment_added_to_the_cell_muB": 0.0, "atoms": ["Os 0.00 0.00 0.00", "W 0.60 2.47 0.00", "W -1.51 -2.07 0.00", "W 1.52 -2.08 0.00", "W 1.35 0.23 -2.24", "W 1.35 0.23 2.24", "W -1.39 0.26 -2.22", "W -1.39 0.26 2.22", "W -2.77 0.41 0.00", "W 2.79 0.34 0.00", "W 0.01 -2.10 -2.22", "W 0.01 -2.10 2.22"]}, "in_the_perfect_crystal": {"nearest_atoms": "14 W at 2.74–3.13 Å", "ang_off_its_site": 0.0, "host_atoms_that_moved_over_0.3_bonds": 0, "Lowdin_charge_e": 0.26, "moment_added_to_the_cell_muB": 0.0, "atoms": ["Os 0.00 0.00 0.00", "W -1.58 2.24 0.00", "W 1.58 -2.24 0.00", "W 1.58 2.24 0.00", "W 1.58 0.00 -2.24", "W -1.58 -2.24 0.00", "W -1.58 0.00 2.24", "W 1.58 0.00 2.24", "W -1.58 0.00 -2.24", "W 3.13 0.00 0.00", "W 0.00 2.21 -2.22", "W -3.13 0.00 0.00", "W 0.00 -2.21 2.22", "W 0.00 -2.21 -2.22", "W 0.00 2.21 2.22"]}}, "run_times": ["PBEsol relaxation of the host alone in the dipole's cell, with a search for lower electronic states, in our DFT code (588 atoms): 131 s on one H200.", "a search of a defect's sites and shapes, with the learned potential PET-MAD, 2 runs (252 to 588 atoms): 69 to 123 s each on 16 vCPUs (Intel Xeon).", "PBEsol relaxation of the defect in the dipole's cell, with a search for lower electronic states, in our DFT code, 4 runs (588 atoms): 110 to 129 s each on one H100.", "PBEsol single point of the host alone in the dipole's cell, on a finer mesh, in our DFT code (588 atoms): 66 s on one H200.", "PBEsol single point of the defect in the dipole's cell, on a finer mesh, in our DFT code (588 atoms): 70 s on one H100.", "r²SCAN single point of the defect in the dipole's cell, with a search for lower electronic states, in our DFT code (588 atoms): 184 s on one H100.", "r²SCAN single point of the host alone in the dipole's cell, with a search for lower electronic states, in our DFT code (588 atoms): 182 s on one H200.", "RPBE single point of the defect in the dipole's cell, with a search for lower electronic states, in our DFT code (588 atoms): 99 s on one H100.", "RPBE single point of the host alone in the dipole's cell, with a search for lower electronic states, in our DFT code (588 atoms): 100 s on one H200.", "PBEsol relaxation of the host alone in the perfect supercell, with a search for lower electronic states, in our DFT code (252 atoms): 553 s on 16 vCPUs (AMD EPYC).", "PBEsol relaxation of the defect in the perfect supercell, with a search for lower electronic states, in our DFT code (252 atoms): 26 s on one H100.", "PBEsol single point of the host alone in the perfect supercell, on a finer mesh, in our DFT code (252 atoms): 38 s on one H200.", "PBEsol single point of the defect in the perfect supercell, on a finer mesh, in our DFT code (252 atoms): 27 s on one H100.", "r²SCAN single point of the defect in the perfect supercell, with a search for lower electronic states, in our DFT code (252 atoms): 36 s on one H100.", "r²SCAN single point of the host alone in the perfect supercell, with a search for lower electronic states, in our DFT code (252 atoms): 1,137 s on 16 vCPUs (AMD EPYC).", "RPBE single point of the defect in the perfect supercell, with a search for lower electronic states, in our DFT code (252 atoms): 23 s on one H100.", "RPBE single point of the host alone in the perfect supercell, with a search for lower electronic states, in our DFT code (252 atoms): 642 s on 16 vCPUs (AMD EPYC)."]}